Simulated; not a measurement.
{"property": "ideal shear strength", "host": "NiAl3", "host_structure": "cementite-type", "load": "shear on (0 1 0) along [0 0 1]", "series": ["Ideal strengths of cementite-type NiAl3", "The ideal strength of cementite-type crystals in shear on (0 1 0) along [0 0 1]"], "definition": "The crystal's (0 1 0) planes, whose normal is z, are sheared evenly towards [0 0 1], which is x, with its atoms and the other five stresses relaxed. The ideal strength is the first peak of the true stress against the engineering strain, along a path that keeps the cell's periodicity and the symmetry that the load leaves. It is an upper bound for a crystal with no defects, and real ones usually fail far below it.", "method": "r²SCAN, PBEsol and RPBE each relaxed the crystal and followed its own path, in VASP 6.6.1 (a patched build), in a cell of 16 atoms with 432 k-points and Methfessel–Paxton smearing of 0.2 eV. All values are from plane waves to 600 eV and the PAW datasets Ni_sv_GW and Al. Stresses were corrected for the basis's Pulay stress. An optimiser of ours relaxed whatever the load's symmetry leaves free, until what was left should change the stress by about 1% or 0.02 GPa, though a point, even the peak, can be some 6% high where the crystal is about to give way. The highest point was then nudged, within that symmetry, and relaxed again more tightly. A fall of under 2% or 0.12 GPa isn't counted as a peak. The peak is the highest calculated point, so its strain can be off by half a step, and its stress can be about 2% low. The runs had no spin, and at the highest stress a start from parallel moments found no lower state. r²SCAN's path was tested near its highest stress, and further back if it was unstable there. The test took the phonons by finite displacements (Phonopy), at Γ alone, and long waves in every direction from the elastic constants under that stress. It misses instabilities at other wavevectors, and any that has healed by that strain. Wavevectors are in the conventional cell's reciprocal vectors. There is no spin–orbit coupling, zero-point motion or temperature.", "known_errors": "On the cases calculated so far, the main method missed its check against published measurements, most of them taken from abstracts or at second hand: a crystal's lowest limit in shear differed from the stress at an indenter's first pop-in by 38% (1.9 GPa) at the median of 22 crystals, and was the higher in 12, and the order was right in 83% of the pairs whose measurements differ by over 30%. In a sample of cases, a finer k-mesh with less smearing moved most peaks by under 1%, but several metals' by up to 7%. Where a curve pauses, the mesh can also decide whether that pause counts as the first peak, and so change the value severalfold. Single points in a second code, our DFT code, on the same structures gave most peak stresses within 2%, and all over 1 GPa within 6%. A metal's first slope is less certain than its peak. ", "peak_stress_GPa": {"r2SCAN": 9.2, "PBEsol": 9.14, "RPBE": 7.79}, "agreement": "The methods span 1.41 GPa, or 16% of their mean size.", "strain_at_the_peak_percent": {"r2SCAN": 15.8, "PBEsol": 17.5, "RPBE": 17.5}, "how_the_path_ends": {"r2SCAN, PBEsol and RPBE": "The stress passes through a smooth peak."}, "earlier_instability": "In r²SCAN no tested phonon or long wave is clearly unstable at a strain of 14.0%, where the stress is 97% of its highest.", "peak_stress_over_modulus_under_this_load_r2SCAN": 0.101, "unstrained_crystal": {"space_group": "Pnma (62)", "conventional_cell_to_which_the_indices_refer": {"r2SCAN": {"a_ang": 6.576, "b_ang": 7.302, "c_ang": 4.758}, "PBEsol": {"a_ang": 6.574, "b_ang": 7.325, "c_ang": 4.777}, "RPBE": {"a_ang": 6.663, "b_ang": 7.445, "c_ang": 4.846}}, "modulus_under_this_load_from_the_elastic_constants_r2SCAN_GPa": 91, "the_same_from_a_parabola_through_the_path's_first_three_points_r2SCAN_GPa": 91, "structure_r2SCAN": {"cell_ang": [[0.0, 6.576, 0.0], [0.0, 0.0, 7.302], [4.758, 0.0, 0.0]], "atoms_ang": ["Ni 4.492 5.723 1.825", "Ni 2.113 4.142 5.476", "Ni 0.266 0.853 5.476", "Ni 2.645 2.435 1.825", "Al 1.980 0.062 1.825", "Al 4.359 3.227 5.476", "Al 2.777 6.515 5.476", "Al 0.399 3.350 1.825", "Al 4.118 1.123 0.413", "Al 1.740 2.166 6.889", "Al 0.639 5.454 4.064", "Al 3.018 4.411 3.238", "Al 0.639 5.454 6.889", "Al 3.018 4.411 0.413", "Al 4.118 1.123 3.238", "Al 1.740 2.166 4.064"]}}, "path_r2SCAN": {"columns": ["strain_percent", "stress_GPa", "energy_meV_per_atom", "volume_change_percent", "strain_along_z_percent", "the_Al–Al_bond_that_stretches_most_ang"], "rows": ["0.0 | 0.0 | 0.0 | 0.0 | 0.0 | 2.866", "1.4 | 1.27 | 0.8 | 0.0 | 0.0 | 2.883", "3.5 | 3.15 | 5.0 | 0.0 | 0.1 | 2.917", "7.0 | 5.89 | 19.3 | 0.2 | 0.3 | 2.986", "10.5 | 7.71 | 41.2 | 0.6 | 1.0 | 3.079", "14.0 | 8.93 | 67.9 | 1.1 | 1.8 | 3.198", "15.8 | 9.2 | 82.4 | 1.4 | 2.3 | 3.27", "17.5 | 9.12 | 97.2 | 1.7 | 2.7 | 3.346", "21.0 | 8.33 | 125.6 | 2.3 | 3.7 | 3.534"]}, "tests_of_stability_r2SCAN": {"columns": ["strain_percent", "lowest_phonon", "stiffness_of_the_softest_long_wave_GPa"], "rows": ["14.0 | 2.42 THz at Γ | 23.8"]}, "path_PBEsol_strain_percent_and_stress_GPa": "0.0 0.0; 1.4 1.23; 3.5 3.04; 7.0 5.66; 10.5 7.41; 14.0 8.75; 15.8 9.12; 17.5 9.14; 21.0 8.95", "path_RPBE_strain_percent_and_stress_GPa": "0.0 0.0; 1.4 1.12; 3.5 2.76; 7.0 5.06; 10.5 6.54; 14.0 7.65; 17.5 7.79; 19.2 7.64; 21.0 7.47", "at_the_highest_stress_r2SCAN": {"space_group": "P2_1/c (14)", "stresses_xx_yy_zz_yz_xz_xy_GPa_tension_positive": [-0.01, -0.01, 0.0, 0.0, 9.2, 0.0], "bonds_in_the_cell_with_their_lengths_unstrained_and_here_ang": ["4 Al–Al: 2.87 to 3.27", "4 Ni–Al: 2.43 to 2.64", "4 Ni–Al: 2.43 to 2.60", "4 Al–Al: 2.77 to 2.90", "2 Al–Al: 2.71 to 2.82", "8 Ni–Al: 2.46 to 2.49", "4 Al–Al: 2.82 to 2.85", "9 more sets", "4 Ni–Al: 2.43 to 2.35", "4 Ni–Al: 2.67 to 2.58", "4 Al–Al: 2.77 to 2.66"], "new_neighbours_ang": ["4 Al–Al: 2.77"], "structure": {"cell_ang": [[0.0, 6.686, 0.0], [1.15, 0.0, 7.467], [4.64, 0.0, 0.0]], "atoms_ang": ["Ni 4.668 5.836 1.858", "Ni 2.923 4.192 5.592", "Ni 1.122 0.850 5.609", "Ni 2.867 2.493 1.876", "Al 2.274 0.084 2.046", "Al 5.169 3.259 5.780", "Al 3.516 6.602 5.421", "Al 0.621 3.427 1.688", "Al 4.120 1.124 0.436", "Al 2.928 2.145 6.963", "Al 1.117 5.488 4.238", "Al 3.415 4.467 3.298", "Al 1.670 5.562 7.032", "Al 2.862 4.541 0.505", "Al 4.673 1.198 3.229", "Al 2.375 2.219 4.169"]}}, "run_times": ["r²SCAN relaxation of the crystal, in VASP (16 atoms): 3,705 s on 32 vCPUs (AMD EPYC).", "r²SCAN relaxations along the path, in VASP, 4 runs (16 atoms): 1,262 to 2,086 s each on 32 vCPUs (AMD EPYC).", "r²SCAN single point at the peak, and a trial of moments, in VASP (16 atoms): 1,314 s on 32 vCPUs (AMD EPYC).", "r²SCAN phonons and stiffness of the unstrained crystal, in VASP (16 atoms): 7,129 s on 32 vCPUs (AMD EPYC).", "r²SCAN phonons and stiffness of the strained crystal, in VASP (16 atoms): 10,070 s on 32 vCPUs (Intel Xeon).", "PBEsol relaxation of the crystal, in VASP (16 atoms): 591 s on 32 vCPUs (AMD EPYC).", "PBEsol relaxations along the path, in VASP, 2 runs (16 atoms): 769 to 1,358 s each on 32 vCPUs (Intel Xeon).", "RPBE relaxation of the crystal, in VASP (16 atoms): 1,046 s on 32 vCPUs (AMD EPYC).", "RPBE relaxations along the path, in VASP, 2 runs (16 atoms): 1,531 to 1,540 s each on 32 vCPUs (Intel Xeon)."]}